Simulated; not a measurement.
{"material": "I-42m Cu₂ZnGeSe₄(001) on P-3m1 CaMg₂Bi₂(0001)", "family": "junctions of semiconductors and insulators", "design": {"substrate": "CaMg2Bi2", "film": "Cu2ZnGeSe4", "fit": 1}, "method": "One abrupt interface between two stoichiometric slabs in vacuum, at 0 K, with the film strained to the substrate. Indices are on the axes of each space group's standard setting. Each crystal was relaxed beforehand in r²SCAN+rVV10 in VASP. The learned potential PET-MAD ranked its faces and endings, and with D3 chose the arrangement, and but for magnetic metals and some other magnets set the film's thinning and inner displacements and each slab's far face, which DFT holds as they are. r²SCAN+rVV10 in our DFT code (PAW, 480 eV, dipole correction) relaxed up to 6 Å on each side of the interface, and the same atoms of each slab alone, for up to three pairs of endings. The values are those of the pair with the highest work of separation less the cost of its two cuts, which is the potential's less what the bare slabs gain in DFT. Band edges are those of the unstrained bulk crystals in HSE06, plus any spin–orbit shift, lined up by the atoms' potentials in each slab's middle, and followed to the interface along any field there. The spin–orbit shifts of CaMg₂Bi₂ and Cu₂ZnGeSe₄ are HSE06's own, on that build. They're how far the whole zone's edges move, against the mean potential, when the coupling is turned on.", "check_against_measurements": {"summary": "The valence offsets were compared with published measurements on 103 pairs, whatever face was measured, and the conduction offsets on 40, many of them derived from measured gaps. They were 0.91 and 0.93 eV off (root mean square). Half of the valence offsets were within 0.38 eV, but 19 missed by over 1 eV, and the worst by 3.9 eV. Sorted afterwards, those with a face that is said to be made neutral by a partly filled plane, or with a warning of a field, did no better than predicting no change, and those with a gap of over 6 eV were about 1.2 eV off. The work and the dipole are unchecked. About a fifth of the library was added after this comparison: most of its magnets, ordered alloys and semimetals, every crystal of over 24 atoms, and those with Pr, Nd or a noble gas.", "properties": {"valence offset": {"bar": "missed, with a mean error in a change of 0.92 eV, against a bar of 0.35 and 1.76 for predicting no change", "least_change_taken_as_resolved": "0.95 eV"}, "conduction offset": {"bar": "missed, with a mean error in a change of 0.70 eV, against a bar of 0.35 and 1.42 for predicting no change", "least_change_taken_as_resolved": "0.95 eV"}}}, "known_limit": "Our DFT code often warns that a k-mesh, which is shifted off Γ, lacks the crystal's symmetry. For 107 bulk crystals with that warning, the HSE06 gaps were within 0.1 eV of VASP's. Its effect on the slabs is untested.", "warnings": ["Nothing tests how far the two crystals would react in time, or whether this interface could be grown. Other faces, endings or oxygen contents can give very different values."], "caution": "Some of these results are doubtful; see the notes after them.", "substrate": {"formula": "CaMg2Bi2", "space_group": "P-3m1", "lattice_lengths_A": [4.734, 4.734, 7.651], "face": "(0001)", "cells_in_the_ending": 1, "outer_planes_before_relaxing": "Mg, Bi at 1.0 Å, Ca at 2.8 Å", "on_the_relaxed_bare_face": "each element's outermost atom lies at a depth of 0.0 Å for Mg, 0.6 Å for Bi and 2.6 Å for Ca", "hse06_gap_eV": 0.5, "r2scan_rvv10_gap_without_spin_orbit_coupling_eV": 1.05, "spin_orbit_coupling_included": true, "bare_ionisation_energy_eV": 3.22, "bare_electron_affinity_eV": 2.72}, "film": {"formula": "Cu2ZnGeSe4", "space_group": "I-42m", "lattice_lengths_A": [5.562, 5.562, 11.136], "face": "(001)", "cells_in_the_ending": 1, "outer_planes_before_relaxing": "Cu, Se₂ at 1.3 Å, ZnGe at 2.8 Å (the cut goes through a plane of Cu₂, and leaves it partly filled, with Cu)", "on_the_relaxed_bare_face": "each element's outermost atom lies at a depth of 0.0 Å for Cu, 0.2 Å for Se, 1.6 Å for Zn and 1.6 Å for Ge", "note": "The lattice lengths are the unstrained crystal's, and the bare levels the strained film's.", "hse06_gap_eV": 0.76, "r2scan_rvv10_gap_without_spin_orbit_coupling_eV": 0.11, "spin_orbit_coupling_included": true, "bare_ionisation_energy_eV": 5.18, "bare_electron_affinity_eV": 4.42}, "fit": "3 cells of Cu₂ZnGeSe₄(001) on 5 of CaMg₂Bi₂(0001), with [1-10] along [1-100], in 97.0 Å² and 171 atoms; the film is strained by +4.2% and +0.3% in the plane and −2.9% along its normal", "values": {"valence_offset_eV": null, "conduction_offset_eV": null, "work_of_separation_J_per_m2": 0.77, "shortest_distance_across_A": 2.59, "interface_dipole_eV": null, "alignment": null}, "standard_errors": {"valence_offset_eV": null, "conduction_offset_eV": null, "interface_dipole_eV": null}, "definitions": {"valence_offset_eV": "The film's valence edge less the substrate's.", "conduction_offset_eV": "The film's conduction edge less the substrate's.", "work_of_separation_J_per_m2": "The energy to part the interface into two relaxed slabs, with the film still strained.", "shortest_distance_across_A": "The shortest distance between an atom of the substrate and one of the film.", "interface_dipole_eV": "How far joining raises the film's levels against the substrate's, from where a common vacuum level puts them.", "standard_errors": "Rough allowances for tied endings, a field in a slab, charge in r²SCAN's bands or a semimetal's gap on the k-mesh. They aren't statistical, and leave out the method's own error."}, "search": ["the learned potential PET-MAD, with D3's dispersion, relaxed 32 placings, and has a work of separation of 0.83 J/m² for this one", "CaMg₂Bi₂ ends, before relaxing and in one cell of its face, in Mg, Bi at 1.0 Å, Ca at 2.8 Å", "Cu₂ZnGeSe₄ ends, before relaxing and in one cell of its face, in Cu, Se₂ at 1.3 Å, ZnGe at 2.8 Å (the cut goes through a plane of Cu₂, and leaves it partly filled, with Cu)"], "other_endings": [], "bonding": "shortest distance across 2.59 Å (Cu–Mg, the film's atom first); contacts within 1.17 times their covalent radii and 0.7 Å of both atoms' shortest: Cu–Mg 5.2 per nm² at 2.59–3.18 Å, Se–Mg 5.2 per nm² at 2.63–2.87 Å, Cu–Bi 3.1 per nm² at 2.64–2.69 Å", "structure": {"cell_A": [[0.0, 8.2, 0.0], [-11.835, -4.1, 0.0], [0.0, 0.0, 56.0]], "symbols": "Mg Bi Ca Bi Mg Mg Bi Ca Bi Mg Mg Bi Ca Bi Mg Mg Bi Ca Bi Mg Mg Bi Ca Bi Mg Mg Bi Ca Bi Mg Mg Bi Ca Bi Mg Mg Bi Ca Bi Mg Mg Bi Ca Bi Mg Mg Bi Ca Bi Mg Mg Bi Ca Bi Mg Mg Bi Ca Bi Mg Mg Bi Ca Bi Mg Mg Bi Ca Bi Mg Mg Bi Ca Bi Mg Cu Se Se Zn Ge Se Se Cu Cu Se Se Zn Ge Se Se Cu Cu Se Se Zn Ge Se Se Cu Cu Se Se Zn Ge Se Se Cu Cu Se Se Zn Ge Se Se Cu Cu Se Se Zn Ge Se Se Cu Cu Se Se Zn Ge Se Se Cu Cu Se Se Zn Ge Se Se Cu Cu Se Se Zn Ge Se Se Cu Cu Se Se Zn Ge Se Se Cu Cu Se Se Zn Ge Se Se Cu Cu Se Se Zn Ge Se Se Cu", "substrate_atoms": 75, "positions_from_the_learned_potential_A": [[-7.1, 1.37, 6.85], [-9.47, 2.74, 7.47], [-9.46, 0.0, 9.44], [-7.1, 1.37, 11.3], [-9.47, 2.73, 12.29], [-7.1, 1.37, 14.26], [-9.47, 2.73, 15.26], [-9.47, -0.0, 17.1], [-7.1, 1.37, 18.95], [-9.47, 2.73, 19.95], [-7.1, 1.37, 21.91], [-9.47, 2.73, 22.91], [-9.59, 0.02, 24.82], [-7.02, 1.29, 26.51], [-9.37, 2.5, 27.52], [-2.37, 1.37, 6.85], [-4.73, 2.74, 7.47], [-4.73, 0.0, 9.44], [-2.37, 1.37, 11.3], [-4.73, 2.73, 12.29], [-2.37, 1.37, 14.26], [-4.73, 2.73, 15.26], [-4.73, -0.0, 17.1], [-2.37, 1.37, 18.95], [-4.73, 2.73, 19.95], [-2.37, 1.37, 21.91], [-4.72, 2.74, 22.88], [-4.69, -0.01, 24.73], [-2.42, 1.45, 26.61], [-4.85, 2.89, 27.47], [-4.74, 5.47, 6.85], [-7.1, -1.36, 7.47], [-7.1, 4.1, 9.44], [-4.73, 5.47, 11.3], [-7.1, -1.37, 12.29], [-4.73, 5.47, 14.26], [-7.1, -1.37, 15.26], [-7.1, 4.1, 17.1], [-4.73, 5.47, 18.95], [-7.1, -1.37, 19.95], [-4.73, 5.47, 21.91], [-7.12, -1.36, 22.9], [-7.03, 4.1, 24.75], [-4.66, 5.54, 26.47], [-7.11, -1.52, 27.33], [-9.47, -2.73, 6.85], [-11.83, -1.36, 7.47], [-11.83, 4.1, 9.44], [-9.47, -2.73, 11.3], [-11.84, -1.37, 12.29], [-9.47, -2.73, 14.26], [-11.84, -1.37, 15.26], [0.0, 0.0, 17.1], [-9.47, -2.73, 18.95], [-11.84, -1.37, 19.95], [-9.47, -2.73, 21.91], [-0.01, 2.72, 22.9], [-0.03, 8.15, 24.83], [-9.53, -2.81, 26.64], [-11.82, -1.29, 27.54], [-0.0, 5.47, 6.85], [-2.37, 6.84, 7.47], [-2.36, 4.1, 9.44], [-11.84, 1.37, 11.3], [-2.37, 6.83, 12.29], [-11.84, 1.37, 14.26], [-2.37, 6.83, 15.26], [-2.37, 4.1, 17.1], [-11.84, 1.37, 18.95], [-2.37, 6.83, 19.95], [-11.84, 1.37, 21.91], [-2.36, 6.84, 22.88], [-2.33, 4.15, 24.81], [-0.09, 5.55, 26.72], [-2.46, 7.07, 27.89], [-10.39, -0.61, 49.15], [-10.32, -2.84, 49.02], [-2.57, 1.62, 49.02], [-0.53, 1.44, 47.6], [-0.53, 5.53, 47.55], [-0.51, 3.53, 46.16], [-0.53, 7.54, 46.17], [-2.5, 3.48, 44.83], [-10.39, -0.62, 44.82], [-2.46, 1.43, 43.57], [-10.43, -2.67, 43.58], [-0.53, 5.53, 42.14], [-0.52, 1.43, 42.14], [-0.52, 7.63, 40.76], [-0.53, 3.43, 40.76], [-10.39, -0.62, 39.42], [-2.5, 3.48, 39.41], [-10.35, -2.67, 38.16], [-2.54, 1.43, 38.17], [-0.53, 1.43, 36.73], [-0.52, 5.53, 36.73], [-0.52, 3.53, 35.35], [-0.53, 7.53, 35.35], [-2.5, 3.55, 34.01], [-10.39, -0.65, 34.0], [-2.46, 1.44, 32.86], [-10.41, -2.7, 32.75], [-0.47, 5.62, 31.3], [-0.57, 1.41, 31.4], [-0.54, 7.7, 29.9], [-0.46, 3.4, 30.05], [-10.36, 4.45, 28.96], [-6.45, 3.49, 49.15], [-6.37, 1.26, 49.02], [-10.46, 1.62, 49.02], [-8.42, 1.44, 47.6], [-8.42, -2.67, 47.55], [-8.4, 3.53, 46.16], [-8.42, -0.66, 46.17], [-10.39, 3.48, 44.83], [-6.44, 3.48, 44.82], [-10.35, 1.43, 43.57], [-6.48, 1.43, 43.58], [-8.42, -2.67, 42.14], [-8.41, 1.43, 42.14], [-8.41, -0.57, 40.76], [-8.42, 3.43, 40.76], [-6.44, 3.48, 39.42], [-10.39, 3.48, 39.41], [-6.41, 1.43, 38.16], [-10.43, 1.43, 38.17], [-8.42, 1.43, 36.73], [-8.41, -2.67, 36.73], [-8.41, 3.53, 35.35], [-8.42, -0.67, 35.35], [-10.39, 3.46, 34.01], [-6.44, 3.5, 33.98], [-10.33, 1.42, 32.76], [-6.48, 1.42, 32.78], [-8.45, -2.58, 31.23], [-8.39, 1.45, 31.32], [-8.48, -0.49, 29.85], [-8.33, 3.44, 29.89], [-6.36, 0.36, 28.95], [-2.5, -0.61, 49.15], [-2.43, 5.36, 49.02], [-6.52, 5.72, 49.02], [-4.47, 5.54, 47.6], [-4.47, 1.43, 47.55], [-4.46, -0.57, 46.16], [-4.48, 3.44, 46.17], [-6.44, -0.62, 44.83], [-2.5, -0.62, 44.82], [-6.41, 5.53, 43.57], [-2.54, 5.53, 43.58], [-4.47, 1.43, 42.14], [-4.47, 5.53, 42.14], [-4.47, 3.53, 40.76], [-4.47, -0.67, 40.76], [-2.5, -0.62, 39.42], [-6.44, -0.62, 39.41], [-2.46, 5.53, 38.16], [-6.48, 5.53, 38.17], [-4.47, 5.53, 36.73], [-4.47, 1.43, 36.73], [-4.47, -0.57, 35.35], [-4.47, 3.43, 35.35], [-6.44, -0.66, 34.0], [-2.5, -0.68, 34.01], [-6.44, 5.54, 32.69], [-2.53, 5.54, 32.68], [-4.43, 1.38, 31.41], [-4.5, 5.57, 31.25], [-4.5, 3.42, 30.01], [-4.36, -0.58, 29.86], [-2.48, 2.86, 28.88]], "relaxed_positions_A": [[-7.1, 1.37, 6.85], [-9.47, 2.74, 7.47], [-9.46, 0.0, 9.44], [-7.1, 1.37, 11.3], [-9.47, 2.73, 12.29], [-7.1, 1.37, 14.26], [-9.47, 2.73, 15.26], [-9.47, 0.0, 17.1], [-7.1, 1.37, 18.95], [-9.47, 2.73, 19.95], [-7.1, 1.37, 21.91], [-9.46, 2.73, 22.94], [-9.56, 0.02, 24.79], [-6.99, 1.27, 26.56], [-9.37, 2.49, 27.52], [-2.37, 1.37, 6.85], [-4.73, 2.74, 7.47], [-4.73, 0.0, 9.44], [-2.37, 1.37, 11.3], [-4.73, 2.73, 12.29], [-2.37, 1.37, 14.26], [-4.73, 2.73, 15.26], [-4.73, 0.0, 17.1], [-2.37, 1.37, 18.95], [-4.73, 2.73, 19.95], [-2.37, 1.37, 21.91], [-4.72, 2.73, 22.88], [-4.69, -0.01, 24.69], [-2.42, 1.44, 26.66], [-4.83, 2.89, 27.44], [-4.74, 5.47, 6.85], [-7.1, -1.36, 7.47], [-7.1, 4.1, 9.44], [-4.73, 5.47, 11.3], [-7.1, -1.37, 12.29], [-4.73, 5.47, 14.26], [-7.1, -1.37, 15.26], [-7.1, 4.1, 17.1], [-4.73, 5.47, 18.95], [-7.1, -1.37, 19.95], [-4.73, 5.47, 21.91], [-7.13, -1.36, 22.93], [-7.02, 4.09, 24.72], [-4.64, 5.53, 26.47], [-7.06, -1.56, 27.33], [-9.47, -2.73, 6.85], [-11.83, -1.36, 7.47], [-11.83, 4.1, 9.44], [-9.47, -2.73, 11.3], [-11.84, -1.37, 12.29], [-9.47, -2.73, 14.26], [-11.84, -1.37, 15.26], [0.0, 0.0, 17.1], [-9.47, -2.73, 18.95], [-11.84, -1.37, 19.95], [-9.47, -2.73, 21.91], [-0.0, 2.72, 22.92], [-0.04, 8.16, 24.8], [-9.51, -2.82, 26.66], [-11.81, -1.34, 27.53], [-0.0, 5.47, 6.85], [-2.37, 6.84, 7.47], [-2.36, 4.1, 9.44], [-11.84, 1.37, 11.3], [-2.37, 6.83, 12.29], [-11.84, 1.37, 14.26], [-2.37, 6.83, 15.26], [-2.37, 4.1, 17.1], [-11.84, 1.37, 18.95], [-2.37, 6.83, 19.95], [-11.84, 1.37, 21.91], [-2.35, 6.84, 22.89], [-2.34, 4.13, 24.77], [-0.09, 5.54, 26.78], [-2.49, 7.01, 27.87], [-10.4, -0.61, 49.16], [-10.32, -2.84, 49.03], [-2.58, 1.62, 49.03], [-0.53, 1.44, 47.62], [-0.53, 5.54, 47.56], [-0.52, 3.53, 46.17], [-0.54, 7.54, 46.18], [-2.5, 3.48, 44.84], [-10.39, -0.62, 44.83], [-2.47, 1.43, 43.58], [-10.43, -2.67, 43.59], [-0.54, 5.53, 42.15], [-0.53, 1.43, 42.15], [-0.53, 7.63, 40.77], [-0.53, 3.43, 40.77], [-10.39, -0.62, 39.43], [-2.5, 3.48, 39.42], [-10.36, -2.67, 38.17], [-2.54, 1.43, 38.18], [-0.54, 1.43, 36.74], [-0.53, 5.53, 36.74], [-0.53, 3.53, 35.36], [-0.53, 7.53, 35.36], [-2.5, 3.55, 34.02], [-10.39, -0.63, 34.0], [-2.47, 1.44, 32.88], [-10.43, -2.69, 32.78], [-0.47, 5.62, 31.28], [-0.58, 1.4, 31.39], [-0.55, 7.68, 29.88], [-0.46, 3.41, 30.04], [-10.36, 4.43, 28.98], [-6.46, 3.49, 49.16], [-6.38, 1.26, 49.03], [-10.47, 1.62, 49.03], [-8.42, 1.44, 47.62], [-8.42, -2.66, 47.56], [-8.41, 3.53, 46.17], [-8.43, -0.66, 46.18], [-10.39, 3.48, 44.84], [-6.45, 3.48, 44.83], [-10.36, 1.43, 43.58], [-6.49, 1.43, 43.59], [-8.43, -2.67, 42.15], [-8.42, 1.43, 42.15], [-8.42, -0.57, 40.77], [-8.42, 3.43, 40.77], [-6.45, 3.48, 39.43], [-10.39, 3.48, 39.42], [-6.41, 1.43, 38.17], [-10.43, 1.43, 38.18], [-8.43, 1.43, 36.74], [-8.42, -2.67, 36.74], [-8.42, 3.53, 35.36], [-8.42, -0.67, 35.36], [-10.39, 3.47, 34.02], [-6.45, 3.5, 33.99], [-10.34, 1.43, 32.77], [-6.49, 1.42, 32.8], [-8.47, -2.59, 31.26], [-8.4, 1.44, 31.33], [-8.53, -0.51, 29.88], [-8.34, 3.43, 29.91], [-6.39, 0.3, 29.0], [-2.51, -0.61, 49.16], [-2.43, 5.36, 49.03], [-6.52, 5.72, 49.03], [-4.48, 5.54, 47.62], [-4.48, 1.44, 47.56], [-4.47, -0.56, 46.17], [-4.49, 3.44, 46.18], [-6.45, -0.62, 44.84], [-2.5, -0.62, 44.83], [-6.41, 5.53, 43.58], [-2.54, 5.53, 43.59], [-4.48, 1.43, 42.15], [-4.48, 5.53, 42.15], [-4.47, 3.53, 40.77], [-4.48, -0.67, 40.77], [-2.5, -0.62, 39.43], [-6.45, -0.62, 39.42], [-2.47, 5.53, 38.17], [-6.49, 5.53, 38.18], [-4.48, 5.53, 36.74], [-4.48, 1.43, 36.74], [-4.47, -0.57, 35.36], [-4.48, 3.43, 35.36], [-6.45, -0.65, 34.01], [-2.5, -0.67, 34.02], [-6.44, 5.54, 32.72], [-2.53, 5.55, 32.7], [-4.43, 1.4, 31.42], [-4.5, 5.57, 31.28], [-4.52, 3.45, 30.03], [-4.38, -0.59, 29.89], [-2.5, 2.89, 28.91]], "largest_force_eV_per_A": 0.014}, "notes_on_the_results": {"warnings": ["Cu₂ZnGeSe₄'s bare levels, and so the dipole, are those of its partly filled plane, and may be far from a real surface's. So may the line-up, where the crystals hardly bond.", "The comparison with measurements had no search of the whole zone, and took every spin–orbit shift from r²SCAN, so it doesn't test how the edges of CaMg₂Bi₂ and Cu₂ZnGeSe₄ are found here."], "why_null": "Values of valence_offset_eV, conduction_offset_eV, interface_dipole_eV and alignment that aren't known to be sound are left out."}, "run_times": ["structure search with the learned potential PET-MAD and D3 (171 atoms): 273 s on 16 vCPUs (AMD EPYC).", "r²SCAN+rVV10 potentials and edges of a bulk crystal in our DFT code, 2 runs (5 to 8 atoms): 5 to 9 s each on 16 vCPUs (AMD EPYC, Intel Xeon).", "HSE06 band edges of a bulk crystal in our DFT code, 2 runs (5 to 8 atoms): 12 to 15 s each on 16 vCPUs (AMD EPYC).", "r²SCAN+rVV10 relaxation of a slab in our DFT code, 3 runs (75 to 171 atoms): 42 to 530 s each on 16 vCPUs (AMD EPYC).", "r²SCAN+rVV10 single point of a slab in our DFT code, 3 runs (75 to 171 atoms): 54 to 449 s each on 16 vCPUs (AMD EPYC).", "HSE06 band edges of CaMg₂Bi₂, at listed points and over the zone, in our DFT code (5 atoms): 13 s on 16 vCPUs (AMD EPYC).", "HSE06 band edges of CaMg₂Bi₂ over the zone, without and with spin–orbit coupling, each started from r²SCAN, in our DFT code (5 atoms): 109 s on 16 vCPUs (Intel Xeon).", "HSE06 band edges of Cu₂ZnGeSe₄, at listed points and over the zone, in our DFT code (8 atoms): 16 s on 16 vCPUs (AMD EPYC).", "HSE06 band edges of Cu₂ZnGeSe₄ over the zone, without and with spin–orbit coupling, each started from r²SCAN, in our DFT code (8 atoms): 147 s on 16 vCPUs (Intel Xeon)."]}